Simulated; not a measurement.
{"subject": "Diffusion of the Co interstitial along the coincidence interface of B20 CoSi(001) with Ti-terminated TiN(111)", "series": ["Interstitials diffusing along the coincidence interface of B20 CoSi(001) with Ti-terminated TiN(111), in which the moving element changes", "Diffusion of the Co interstitial along interfaces of CoSi (B20), in which the liner or cap changes"], "method": "Plane-wave PAW r²SCAN, at a cutoff of 510 eV, with no spin–orbit coupling, zero-point energy, tunnelling or entropy. The periodic cell has 249 sites and one defect, 8.8 Å from its images. Its size is fixed, as are the atoms at its second interface, 13.7 Å away through the CoSi and 9.4 Å on the other side. The perfect crystal's cell has 128 sites, and meshes that are about as dense. The perfect crystal's lowest form was also relaxed in r²SCAN in a cell of 432 sites. That changes its lowest energy by -0.11 eV in r²SCAN, and the segregation energies count from there. PBEsol and RPBE take r²SCAN's change. The perfect crystal's barriers are still the smaller cell's. A learned potential proposed the defect's forms and the hops between them, some of several atoms at once, from 4.5 Å into the CoSi, where heights are negative, to 1.0 Å beyond the interface. An optimiser of ours then relaxed on r²SCAN's forces the forms that might be lowest, and the forms and saddles of the lowest routes, aiming at 0.03 eV/Å, on 3 k-points and with a Gaussian smearing of 0.25 eV. Those runs had no spin. Each relaxed hop was traced from end to end, in steps that move no atom by more than about 1 Å, so a short one may have no points but its ends and its top. No frequencies were calculated. Each energy is a single point on 22 k-points, with a search for lower electronic states, extrapolated from a smearing of 0.15 eV. There the program solves a few k-points and interpolates to the rest, and the search's trials take a coarser mesh. The other methods are such single points on r²SCAN's deciding structures, on 22 k-points, scaled to their own volume of CoSi: PBEsol (480 eV, lengths × 1.0007) and RPBE (480 eV, lengths × 1.0174). Lengths, charges and moments are r²SCAN's. A route is a chain of hops that carries the defect on without end, at least partly along the named direction, and its migration barrier is its highest point over that defect's lowest form. Forms with Co on the other element's site, beside an extra atom of that, were sought too, and a barrier counts from one if it's lowest. Hops to them weren't sought systematically, though any that turned up count, and that atom wasn't followed away. The clean interface has the crystal's composition, and a strongly bound defect may mean that a real one doesn't. Each migration barrier counts from the lowest state in its own cell, so where the interface binds the mover it can have a higher one than the crystal and still carry more.", "known_errors": "In random cases without a gap, a second search, twice as hard and on another potential, changed the easiest direction's value by 0.03 eV on average (2% of the mean value), and by over 0.1 eV in 4 of 32, and the other direction's by 0.02 eV on average (1% of the mean value), and by over 0.1 eV in 3 of 32. In tests, mostly of metals' grain boundaries, a new search in a cell of about twice the area changed the easiest direction's value by 0.15 eV on average (8% of the mean value), and by over 0.1 eV in 7 of 12, and the other direction's by 0.13 eV on average (6% of the mean value), and by over 0.1 eV in 3 of 11. One ordered boundary or interface at 0 K isn't a real one, which is more disordered and has many routes. ", "lab_check": "This sort missed its lab check, of activation energies along wires' interfaces. Differences between liners or caps were off by 0.39 eV, or 128% of their measured size. Real liners and caps are often amorphous, and ours are crystals.", "clean_interface": {"method": "r²SCAN", "surface_cells_of_wire_and_partner": [6, 15], "angle_between_their_shortest_lattice_vectors_deg": 0.0, "wire_strain_percent": 0, "partner_principal_strains_percent": [1.5, -2.4], "wire_thickness_A": 13.7, "partner_thickness_A": 9.4, "wire_atoms_in_a_full_layer": 24, "wire_atoms_added_at_the_interface": 0, "wires_outer_layers": [{"atoms": 24, "spacing_from_the_partners_first_layer_A": 2.4}], "pairs_across_the_interface": {"Co-N": {"shortest_A": 3.25}, "Co-Ti": {"shortest_A": 2.31, "within_3.43_A": {"pairs_per_nm2": 25.2, "mean_A": 2.88}}, "Si-N": {"shortest_A": 3.25}, "Si-Ti": {"shortest_A": 2.39, "within_3.25_A": {"pairs_per_nm2": 22.6, "mean_A": 2.79}}}, "work_of_separation_J_m2": 3.92, "work_of_parting_one_layer_within_the_wire_J_m2": 3.14, "doubts": ["Some of these results are doubtful; see the notes after them."], "found_by": "learned potentials' searches over translations and the number of the wire's formula units, with the lowest forms relaxed in r²SCAN. The orientation and termination were chosen, and the interface was kept sharp.", "notes_on_the_results": {"doubts": ["It has an electronic state 0.20 eV a cell below the one in which it was relaxed."]}}, "doubts": ["Some of these results are doubtful; see the notes after them."], "in_the_perfect_crystal": [{"defect": "the Co interstitial", "searched": {"PET-OMAT": {"starts": 89, "forms": 2, "paths": 175}, "r²SCAN": {"forms": 2, "paths": 5}}, "forms": [{"form": "A", "atoms_between_sites": ["Co"], "Co_atom_farthest_off_a_site": {"neighbours_A": {"Si": [1.99, 1.99, 1.99], "Co": [2.16]}, "next_atom_beyond_those_A": 2.4, "Voronoi_volume_A3": 8.8, "from_the_nearest_Co_site_A": 1.89, "Bader_charge_e": -1.74, "moment_muB": 0.82}, "host_atoms_well_off_their_sites": 1, "over_the_lowest_form_eV": {"r²SCAN": 0.0}}, {"form": "B", "atoms_between_sites": ["Co"], "Co_atom_farthest_off_a_site": {"neighbours_A": {"Si": [1.96, 2.08, 2.08], "Co": [2.15, 2.17]}, "next_atom_beyond_those_A": 2.41, "Voronoi_volume_A3": 9.0, "from_the_nearest_Co_site_A": 1.84, "Bader_charge_e": -1.32, "moment_muB": 0.7}, "host_atoms_well_off_their_sites": 1, "over_the_lowest_form_eV": {"r²SCAN": 0.6}}], "main_hops": [{"hop": 1, "between_forms": ["B", "A"], "atoms_that_move_A": [["Si", 0.67]], "Si_at_the_top": {"neighbours_A": {"Co": [1.96, 2.11, 2.26, 2.26, 2.35, 2.41], "Si": [2.3, 2.36]}, "next_atom_beyond_those_A": 2.84, "Voronoi_volume_A3": 9.6, "Bader_charge_e": 0.88, "moment_muB": -0.01}, "top": "Its higher end, as no barrier was found between the two.", "top_over_its_two_ends_eV": {"r²SCAN": [0.0, 0.6]}, "top_over_the_lowest_form_eV": {"r²SCAN": 0.6}}, {"hop": 2, "between_forms": ["A", "B"], "atoms_that_move_A": [["Co", 2.64]], "Co_at_the_top": {"neighbours_A": {"Si": [1.97, 2.16, 2.3, 2.51], "Co": [2.11, 2.23, 2.49, 2.52]}, "next_atom_beyond_those_A": 2.81, "Voronoi_volume_A3": 9.8, "moment_muB": 0.98}, "top_over_its_two_ends_eV": {"r²SCAN": [1.4, 0.8]}, "top_over_the_lowest_form_eV": {"r²SCAN": 1.4}}], "lowest_route_in_any_direction": {"hops_in_a_repeat": 6, "repeat_A": 6.19, "highest_hop": 2, "migration_barrier_eV": {"r²SCAN": 1.4, "PBEsol": 1.29, "RPBE": 1.22}}}], "at_the_interface": [{"defect": "the Co interstitial", "searched": {"PET-OMAT": {"starts": 396, "forms": 62, "paths": 714}, "r²SCAN": {"forms": 16, "paths": 8}}, "forms": [{"form": "A", "antisites": ["Co on Si"], "atoms_between_sites": ["Co", "Si", "Si"], "Co_atom_farthest_off_a_site": {"height_A": -0.78, "neighbours_A": {"Si": [2.16, 2.34, 2.49], "Co": [2.24, 2.47, 2.59], "Ti": [2.32, 2.42]}, "next_atom_beyond_those_A": 2.81, "Voronoi_volume_A3": 11.4, "from_the_nearest_Co_site_A": 2.09, "Bader_charge_e": -0.86, "moment_muB": 0.77}, "host_atoms_well_off_their_sites": 3, "over_the_lowest_form_eV": {"r²SCAN": 0.0}}, {"form": "B", "atoms_between_sites": ["Co", "Co", "Si"], "Co_atom_farthest_off_a_site": {"height_A": -2.03, "neighbours_A": {"Si": [2.07, 2.21, 2.29, 2.45], "Co": [2.23, 2.24, 2.6, 2.68, 2.71, 2.73]}, "next_atom_beyond_those_A": 3.04, "Voronoi_volume_A3": 10.4, "from_the_nearest_Co_site_A": 1.63, "Bader_charge_e": -0.7, "moment_muB": 1.01}, "host_atoms_well_off_their_sites": 3, "over_the_lowest_form_eV": {"r²SCAN": 0.25}}, {"form": "C", "antisites": ["Co on Si"], "atoms_between_sites": ["Co", "Si", "Si"], "Co_atom_farthest_off_a_site": {"height_A": -0.91, "neighbours_A": {"Si": [2.3, 2.32, 2.45], "Co": [2.43, 2.47, 2.47], "Ti": [2.48, 2.52]}, "next_atom_beyond_those_A": 2.93, "Voronoi_volume_A3": 12.6, "from_the_nearest_Co_site_A": 2.29, "Bader_charge_e": -0.49, "moment_muB": 0.9}, "host_atoms_well_off_their_sites": 3, "over_the_lowest_form_eV": {"r²SCAN": 0.34}}, {"form": "D", "atoms_between_sites": ["Co"], "Co_atom_farthest_off_a_site": {"height_A": 0.02, "neighbours_A": {"Ti": [2.12, 2.31, 2.37], "N": [2.12], "Si": [2.17, 2.31], "Co": [2.54, 2.58, 2.59]}, "next_atom_beyond_those_A": 3.25, "Voronoi_volume_A3": 10.7, "from_the_nearest_Co_site_A": 2.53, "Bader_charge_e": -0.75, "moment_muB": -0.18}, "host_atoms_well_off_their_sites": 1, "over_the_lowest_form_eV": {"r²SCAN": 0.4}}, {"form": "E", "atoms_between_sites": ["Co", "Si"], "Co_atom_farthest_off_a_site": {"height_A": -0.47, "neighbours_A": {"Si": [2.07, 2.14], "Ti": [2.2, 2.3], "Co": [2.22, 2.52, 2.56]}, "next_atom_beyond_those_A": 2.77, "Voronoi_volume_A3": 10.5, "from_the_nearest_Co_site_A": 2.0, "Bader_charge_e": -1.42, "moment_muB": 0.5}, "host_atoms_well_off_their_sites": 1, "over_the_lowest_form_eV": {"r²SCAN": 0.4}}, {"form": "F", "atoms_between_sites": ["Co"], "Co_atom_farthest_off_a_site": {"height_A": -0.06, "neighbours_A": {"N": [2.11], "Si": [2.14, 2.23], "Ti": [2.15, 2.21, 2.34], "Co": [2.43, 2.56, 2.67]}, "next_atom_beyond_those_A": 3.31, "Voronoi_volume_A3": 10.2, "from_the_nearest_Co_site_A": 2.41, "Bader_charge_e": -0.9, "moment_muB": 0.08}, "host_atoms_well_off_their_sites": 1, "over_the_lowest_form_eV": {"r²SCAN": 0.48}}, {"form": "G", "atoms_between_sites": ["Co", "Si"], "Co_atom_farthest_off_a_site": {"height_A": -0.33, "neighbours_A": {"Si": [2.05, 2.19], "Ti": [2.16, 2.3, 2.41], "Co": [2.43, 2.48, 2.53]}, "next_atom_beyond_those_A": 2.94, "Voronoi_volume_A3": 10.8, "from_the_nearest_Co_site_A": 2.23, "Bader_charge_e": -1.32, "moment_muB": -0.24}, "host_atoms_well_off_their_sites": 2, "over_the_lowest_form_eV": {"r²SCAN": 0.63}}, {"form": "H", "atoms_between_sites": ["Co"], "Co_atom_farthest_off_a_site": {"height_A": -0.36, "neighbours_A": {"Si": [2.12, 2.12], "Ti": [2.18, 2.23, 2.36], "Co": [2.3, 2.42, 2.57]}, "next_atom_beyond_those_A": 3.02, "Voronoi_volume_A3": 10.2, "from_the_nearest_Co_site_A": 2.2, "Bader_charge_e": -1.33, "moment_muB": 0.17}, "host_atoms_well_off_their_sites": 1, "over_the_lowest_form_eV": {"r²SCAN": 0.7}}, {"form": "I", "atoms_between_sites": ["Co"], "Co_atom_farthest_off_a_site": {"height_A": -0.36, "neighbours_A": {"Si": [2.06, 2.13], "Ti": [2.13, 2.24, 2.62], "Co": [2.29, 2.56, 2.6]}, "next_atom_beyond_those_A": 2.93, "Voronoi_volume_A3": 10.7, "from_the_nearest_Co_site_A": 2.03, "Bader_charge_e": -1.48, "moment_muB": -0.25}, "host_atoms_well_off_their_sites": 1, "over_the_lowest_form_eV": {"r²SCAN": 1.03}}, {"form": "J", "atoms_between_sites": ["Co", "Si"], "Co_atom_farthest_off_a_site": {"height_A": -2.31, "neighbours_A": {"Si": [2.06, 2.11, 2.16], "Co": [2.21, 2.27, 2.5, 2.52, 2.55]}, "next_atom_beyond_those_A": 2.63, "Voronoi_volume_A3": 9.9, "from_the_nearest_Co_site_A": 1.92, "Bader_charge_e": -0.98, "moment_muB": 0.72}, "host_atoms_well_off_their_sites": 1, "over_the_lowest_form_eV": {"r²SCAN": 1.1}}, {"form": "K", "atoms_between_sites": ["Co", "Co", "Si"], "Co_atom_farthest_off_a_site": {"height_A": -2.25, "neighbours_A": {"Si": [2.07, 2.22, 2.33, 2.38], "Co": [2.19, 2.22]}, "next_atom_beyond_those_A": 2.63, "Voronoi_volume_A3": 10.2, "from_the_nearest_Co_site_A": 1.45, "Bader_charge_e": -0.65, "moment_muB": 0.92}, "host_atoms_well_off_their_sites": 2, "over_the_lowest_form_eV": {"r²SCAN": 1.19}}, {"form": "L", "atoms_between_sites": ["Co"], "Co_atom_farthest_off_a_site": {"height_A": -0.44, "neighbours_A": {"Ti": [2.05, 2.45], "Co": [2.09, 2.21], "Si": [2.21, 2.4, 2.44]}, "next_atom_beyond_those_A": 2.81, "Voronoi_volume_A3": 10.5, "from_the_nearest_Co_site_A": 1.62, "Bader_charge_e": -0.89, "moment_muB": 0.23}, "host_atoms_well_off_their_sites": 1, "over_the_lowest_form_eV": {"r²SCAN": 1.34}}, {"form": "M", "atoms_between_sites": ["Co"], "Co_atom_farthest_off_a_site": {"height_A": -0.1, "neighbours_A": {"Co": [2.11], "Ti": [2.11, 2.18, 2.43], "Si": [2.33, 2.49], "N": [2.36]}, "next_atom_beyond_those_A": 2.65, "Voronoi_volume_A3": 10.5, "from_the_nearest_Co_site_A": 1.66, "Bader_charge_e": -0.6, "moment_muB": 0.3}, "host_atoms_well_off_their_sites": 1, "over_the_lowest_form_eV": {"r²SCAN": 1.37}}], "main_hops": [{"hop": 1, "between_forms": ["J", "K"], "atoms_that_move_A": [["Co", 1.72], ["Co", 1.05], ["Si", 0.85]], "Co_at_the_top": {"height_A": -2.49, "neighbours_A": {"Si": [2.0, 2.23, 2.34, 2.38], "Co": [2.15, 2.38, 2.43]}, "next_atom_beyond_those_A": 2.61, "Voronoi_volume_A3": 10.0, "Bader_charge_e": -0.81, "moment_muB": 0.83}, "top_over_its_two_ends_eV": {"r²SCAN": [0.31, 0.22]}, "top_over_the_lowest_form_eV": {"r²SCAN": 1.41}}, {"hop": 2, "between_forms": ["I", "M"], "atoms_that_move_A": [["Co", 1.61]], "Co_at_the_top": {"height_A": -0.39, "neighbours_A": {"Co": [2.09], "Ti": [2.12, 2.28], "Si": [2.18, 2.2]}, "next_atom_beyond_those_A": 2.56, "Voronoi_volume_A3": 10.8, "Bader_charge_e": -1.08, "moment_muB": 0.42}, "top_over_its_two_ends_eV": {"r²SCAN": [0.39, 0.05]}, "top_over_the_lowest_form_eV": {"r²SCAN": 1.42}}, {"hop": 3, "between_forms": ["M", "L"], "atoms_that_move_A": [["Co", 0.94]], "Co_at_the_top": {"height_A": -0.26, "neighbours_A": {"Ti": [2.04, 2.41, 2.41], "Co": [2.06, 2.39], "Si": [2.33, 2.46, 2.47], "N": [2.6]}, "next_atom_beyond_those_A": 3.08, "Voronoi_volume_A3": 10.4, "Bader_charge_e": -0.74, "moment_muB": 0.61}, "top_over_its_two_ends_eV": {"r²SCAN": [0.14, 0.17]}, "top_over_the_lowest_form_eV": {"r²SCAN": 1.51}}, {"hop": 4, "between_forms": ["B", "L"], "atoms_that_move_A": [["Co", 2.23], ["Co", 1.83], ["Si", 0.97], ["Co", 0.83]], "Co_at_the_top": {"height_A": -1.45, "neighbours_A": {"Si": [2.03, 2.07, 2.11], "Co": [2.11]}, "next_atom_beyond_those_A": 2.55, "Voronoi_volume_A3": 10.6, "Bader_charge_e": -1.39, "moment_muB": 0.63}, "top_over_its_two_ends_eV": {"r²SCAN": [1.64, 0.55]}, "top_over_the_lowest_form_eV": {"r²SCAN": 1.89}}], "lowest_route_along_[100]": {"hops_in_a_repeat": 8, "repeat_A": {"[100]": 4.38, "[010]": 13.15}, "highest_hop": 4, "migration_barrier_eV": {"r²SCAN": 1.89, "PBEsol": 1.78, "RPBE": 1.63}}, "lowest_route_along_[010]": {"hops_in_a_repeat": 8, "repeat_A": {"[100]": 4.38, "[010]": 13.15}, "highest_hop": 4, "migration_barrier_eV": {"r²SCAN": 1.89, "PBEsol": 1.78, "RPBE": 1.63}}}], "result": {"in the perfect crystal": {"migration_barrier_eV": {"r²SCAN": 1.4, "PBEsol": 1.29, "RPBE": 1.22}}, "along [100]": {"migration_barrier_eV": {"r²SCAN": 1.89, "PBEsol": 1.78, "RPBE": 1.63}}, "along [010]": {"migration_barrier_eV": {"r²SCAN": 1.89, "PBEsol": 1.78, "RPBE": 1.63}}, "segregation_energy_eV_negative_if_bound": {"r²SCAN": -3.06, "PBEsol": -3.18, "RPBE": -2.87}, "easiest_top_over_the_lowest_state_in_the_perfect_crystal_eV": {"r²SCAN": -1.17, "PBEsol": -1.4, "RPBE": -1.24}, "easiest_direction_less_the_perfect_crystal_eV": {"r²SCAN": 0.49, "PBEsol": 0.49, "RPBE": 0.41}, "agreement": "The methods agree on the sign. In r²SCAN, PBEsol and RPBE the migration barrier is higher along the interface. They span 0.08 eV, or 16% of the largest.", "with_the_segregation_energy_counted": {"about": "That difference plus the segregation energy is the change in the activation energy of the flux that this defect carries, while it's dilute and in equilibrium with the perfect crystal. A strongly bound one soon fills its sites, and then gains less. Another defect may carry more.", "easiest_direction_less_the_perfect_crystal_eV": {"r²SCAN": -2.57, "PBEsol": -2.69, "RPBE": -2.46}, "agreement": "The methods agree on the sign. In r²SCAN, PBEsol and RPBE that flux has a lower activation energy along the interface. They span 0.23 eV, or 9% of the largest."}, "log10_rates": {"about": "The common logarithm of (kT/h) exp(−E/kT), per second, with that migration barrier as E. The prefactor is assumed, and entropies and correlation are left out, so it may be off by a few powers of ten. It's for a defect that is already there.", "at_100_C": {"easiest direction": {"r²SCAN": -12.6, "PBEsol": -11.2, "RPBE": -9.1, "spread": 3.5}, "perfect crystal": {"r²SCAN": -6.0, "PBEsol": -4.5, "RPBE": -3.6, "spread": 2.4}}, "at_400_C": {"easiest direction": {"r²SCAN": -1.0, "PBEsol": -0.2, "RPBE": 0.9, "spread": 1.9}, "perfect crystal": {"r²SCAN": 2.7, "PBEsol": 3.5, "RPBE": 4.0, "spread": 1.3}}}}, "structures": {"of": "the Co interstitial, at the interface, relaxed in r²SCAN", "cell_A": [[8.7644, 0.0, 0.0], [-4.3822, 13.1466, 0.0], [-0.7296, 0.1152, 23.0593]], "interface_at_z_A": 11.53, "symbols": "Si Si Si Si Si Si Si Si Si Si Si Si N N N N N N N N N N N N N N N Ti Ti Ti Ti Ti Ti Ti Ti Ti Ti Ti Ti Ti Ti Ti Co Co Co Co Co Co Co Co Co Co Co Co Si Si Si Si Si Si Si Si Si Si Si Si Si Si Si Si Si Si Si Si Si Si Si Si Si Si Si Si Si Si Si Si Si Si Si Si Si Si Si Si Si Si Si Si Si Si Si Si Si Si Si Si Si Si Si Si Si Si Si Si Ti Ti Ti Ti Ti Ti Ti Ti Ti Ti Ti Ti Ti Ti Ti N N N N N N N N N N N N N N N Ti Ti Ti Ti Ti Ti Ti Ti Ti Ti Ti Ti Ti Ti Ti N N N N N N N N N N N N N N N Ti Ti Ti Ti Ti Ti Ti Ti Ti Ti Ti Ti Ti Ti Ti Co Co Co Co Co Co Co Co Co Co Co Co Co Co Co Co Co Co Co Co Co Co Co Co Co Co Co Co Co Co Co Co Co Co Co Co Co Co Co Co Co Co Co Co Co Co Co Co Co Co Co Co Co Co Co Co Co Co Co Co Co", "lowest_form_A": [[2.47, 10.73, 22.03], [6.92, 1.78, 21.87], [-1.69, 6.35, 21.82], [-1.67, 10.73, 22.0], [2.73, 1.84, 21.8], [2.69, 6.47, 21.8], [-3.06, 12.84, 22.18], [1.31, 4.17, 22.2], [1.33, 8.51, 22.61], [1.31, 12.81, 22.71], [5.69, 4.06, 22.4], [-3.04, 8.52, 22.39], [-1.47, 6.17, 18.58], [-0.01, 8.82, 18.67], [0.01, 3.61, 18.57], [1.44, 6.21, 18.6], [2.9, 8.77, 18.66], [1.45, 1.0, 18.62], [2.92, 3.53, 18.58], [4.36, 6.16, 18.62], [-2.94, 8.82, 18.68], [-1.48, 11.44, 18.7], [4.38, 0.95, 18.68], [5.82, 3.57, 18.63], [1.46, 11.47, 18.73], [7.29, 0.95, 18.64], [-4.36, 11.51, 18.67], [5.84, 5.3, 19.82], [-1.47, 7.9, 19.74], [-1.44, 2.77, 19.66], [-0.02, 5.35, 19.8], [1.44, 7.9, 19.91], [0.0, 0.12, 19.78], [1.45, 2.79, 19.82], [2.9, 5.27, 19.65], [4.34, 7.86, 19.83], [-2.95, 10.54, 19.85], [2.88, 0.1, 19.75], [4.37, 2.69, 19.84], [-0.01, 10.6, 19.94], [1.47, 13.24, 19.92], [2.97, 10.55, 19.71], [3.41, 12.78, 21.88], [-0.92, 4.05, 21.73], [-0.78, 8.61, 21.86], [-0.72, 12.82, 21.89], [3.56, 4.15, 21.72], [3.52, 8.7, 21.86], [-3.93, 10.73, 22.68], [0.44, 1.92, 22.49], [0.45, 6.37, 22.61], [0.4, 10.7, 22.89], [4.8, 1.92, 22.72], [4.85, 6.37, 22.59], [4.26, 11.87, 1.01], [-0.13, 3.11, 0.87], [-0.16, 7.5, 0.94], [-0.19, 11.88, 1.04], [4.19, 3.13, 0.88], [4.25, 7.52, 0.93], [-3.17, 9.68, 1.76], [1.22, 0.92, 1.68], [1.22, 5.29, 1.66], [1.21, 9.66, 1.86], [5.58, 0.92, 1.77], [5.59, 5.3, 1.66], [3.41, 10.5, 3.19], [7.79, 1.76, 3.1], [-0.98, 6.11, 3.09], [-0.99, 10.5, 3.18], [3.39, 1.75, 3.09], [3.41, 6.12, 3.08], [-2.36, 12.69, 3.96], [2.03, 3.94, 3.88], [2.04, 8.3, 3.96], [2.02, 12.69, 3.98], [6.42, 3.94, 3.89], [-2.35, 8.31, 3.95], [4.2, 11.85, 5.28], [-0.17, 3.11, 5.27], [-0.15, 7.49, 5.32], [-0.16, 11.87, 5.37], [4.22, 3.11, 5.26], [4.23, 7.5, 5.31], [-3.17, 9.69, 6.18], [1.22, 0.93, 6.09], [1.2, 5.3, 6.08], [1.21, 9.7, 6.19], [5.6, 0.91, 6.13], [5.6, 5.3, 6.07], [3.41, 10.54, 7.63], [7.77, 1.71, 7.52], [-0.97, 6.12, 7.49], [-0.96, 10.54, 7.63], [3.41, 1.75, 7.45], [3.41, 6.13, 7.43], [-2.46, 12.67, 8.34], [2.02, 3.92, 8.22], [2.03, 8.3, 8.33], [2.13, 12.79, 8.42], [6.45, 3.92, 8.25], [-2.3, 8.29, 8.34], [4.33, 11.19, 10.7], [-0.09, 3.17, 10.04], [-0.08, 7.41, 9.94], [-0.06, 12.03, 10.01], [4.28, 3.06, 9.66], [4.28, 7.36, 9.76], [-3.0, 9.34, 10.56], [1.37, 1.02, 10.61], [1.28, 5.21, 10.35], [1.26, 9.59, 10.54], [7.23, 1.04, 10.62], [5.44, 5.18, 10.3], [-2.94, 10.64, 12.73], [2.92, 0.08, 12.53], [-1.5, 8.06, 12.55], [-0.01, 10.64, 12.54], [1.46, 13.2, 12.66], [-0.05, 5.39, 12.5], [1.46, 8.04, 12.63], [2.86, 10.56, 12.66], [-4.41, 13.13, 12.5], [1.41, 2.69, 12.64], [2.9, 5.33, 12.44], [4.36, 8.02, 12.46], [4.38, 2.69, 12.49], [5.89, 5.38, 12.66], [7.31, 2.66, 12.64], [-1.47, 9.75, 13.76], [-0.02, 12.36, 13.74], [-0.02, 7.11, 13.69], [1.42, 9.75, 13.82], [2.92, 12.32, 13.81], [1.44, 4.5, 13.67], [2.91, 7.1, 13.69], [4.36, 9.72, 13.78], [-2.92, 12.38, 13.78], [2.92, 1.84, 13.7], [4.38, 4.47, 13.65], [5.82, 7.15, 13.71], [5.83, 1.83, 13.77], [-1.45, 4.44, 13.71], [-0.01, 1.78, 13.77], [-2.94, 8.84, 14.96], [-1.45, 11.47, 14.97], [-1.47, 6.21, 14.91], [-0.03, 8.86, 14.95], [1.43, 11.46, 14.99], [-0.02, 3.62, 14.94], [1.46, 6.2, 14.87], [2.91, 8.83, 14.97], [4.37, 11.48, 15.01], [1.46, 0.94, 14.94], [2.93, 3.61, 14.88], [4.36, 6.22, 14.88], [4.36, 0.96, 14.95], [5.82, 3.59, 14.91], [7.31, 0.94, 14.98], [-1.48, 7.96, 16.19], [-0.01, 10.59, 16.24], [-0.01, 5.36, 16.16], [1.44, 7.97, 16.19], [2.9, 10.58, 16.22], [1.46, 2.71, 16.16], [2.91, 5.34, 16.14], [4.37, 7.96, 16.18], [-2.93, 10.59, 16.23], [-1.46, 13.22, 16.21], [4.37, 2.71, 16.16], [5.83, 5.35, 16.16], [1.44, 13.21, 16.22], [7.29, 2.71, 16.17], [-4.39, 13.22, 16.21], [5.82, 7.08, 17.43], [-1.47, 9.73, 17.49], [-1.48, 4.47, 17.41], [-0.0, 7.08, 17.42], [1.44, 9.72, 17.49], [0.01, 1.83, 17.41], [1.44, 4.45, 17.36], [2.91, 7.09, 17.42], [4.37, 9.71, 17.47], [-2.94, 12.33, 17.43], [2.92, 1.83, 17.42], [4.39, 4.44, 17.41], [0.0, 12.33, 17.51], [5.82, 1.82, 17.42], [2.9, 12.36, 17.48], [3.35, 9.65, 1.01], [7.76, 0.88, 0.93], [-1.03, 5.26, 0.84], [-1.06, 9.61, 0.97], [3.32, 0.84, 0.84], [3.34, 5.26, 0.8], [-2.3, 11.82, 1.85], [2.08, 3.05, 1.74], [2.1, 7.43, 1.8], [2.09, 11.82, 1.89], [6.48, 3.06, 1.76], [-2.3, 7.44, 1.8], [4.29, 12.76, 3.1], [-0.1, 3.98, 3.02], [-0.12, 8.34, 3.11], [-0.12, 12.76, 3.12], [4.27, 3.99, 3.02], [4.28, 8.35, 3.1], [-3.21, 10.54, 4.02], [1.17, 1.8, 3.96], [1.16, 6.17, 3.96], [1.15, 10.55, 4.04], [5.53, 1.79, 3.97], [5.54, 6.17, 3.95], [3.34, 9.63, 5.31], [7.72, 0.88, 5.22], [-1.02, 5.25, 5.23], [-1.04, 9.63, 5.31], [3.36, 0.87, 5.25], [3.34, 5.25, 5.22], [-2.28, 11.8, 6.22], [2.07, 3.05, 6.12], [2.08, 7.46, 6.17], [2.08, 11.82, 6.22], [6.46, 3.06, 6.12], [-2.3, 7.45, 6.17], [4.27, 12.78, 7.27], [-0.1, 3.97, 7.4], [-0.1, 8.38, 7.47], [-0.06, 12.76, 7.5], [4.3, 3.98, 7.36], [4.29, 8.37, 7.47], [-3.25, 10.52, 8.49], [1.08, 1.83, 8.39], [1.15, 6.18, 8.3], [1.19, 10.59, 8.46], [5.59, 1.79, 8.3], [5.56, 6.16, 8.26], [3.39, 9.43, 9.74], [8.63, -0.17, 9.57], [-0.98, 5.22, 9.62], [-0.93, 9.56, 9.74], [3.36, 5.2, 9.47], [-2.24, 11.83, 10.58], [2.2, 3.11, 10.45], [2.15, 7.29, 10.51], [2.13, 11.88, 10.6], [6.44, 3.18, 10.47], [-2.28, 7.19, 10.5], [3.26, 0.85, 9.48], [5.08, 1.15, 10.75]], "top_of_the_easiest_route_A": [[2.47, 10.73, 22.03], [6.92, 1.78, 21.87], [-1.69, 6.35, 21.82], [-1.67, 10.73, 22.0], [2.73, 1.84, 21.8], [2.69, 6.47, 21.8], [-3.06, 12.84, 22.18], [1.31, 4.17, 22.2], [1.33, 8.51, 22.61], [1.31, 12.81, 22.71], [5.69, 4.06, 22.4], [-3.04, 8.52, 22.39], [-1.47, 6.17, 18.58], [-0.01, 8.82, 18.67], [0.01, 3.61, 18.57], [1.44, 6.21, 18.6], [2.9, 8.77, 18.66], [1.45, 1.0, 18.62], [2.92, 3.53, 18.58], [4.36, 6.16, 18.62], [-2.94, 8.82, 18.68], [-1.48, 11.44, 18.7], [4.38, 0.95, 18.68], [5.82, 3.57, 18.63], [1.46, 11.47, 18.73], [7.29, 0.95, 18.64], [-4.36, 11.51, 18.67], [5.84, 5.3, 19.82], [-1.47, 7.9, 19.74], [-1.44, 2.77, 19.66], [-0.02, 5.35, 19.8], [1.44, 7.9, 19.91], [0.0, 0.12, 19.78], [1.45, 2.79, 19.82], [2.9, 5.27, 19.65], [4.34, 7.86, 19.83], [-2.95, 10.54, 19.85], [2.88, 0.1, 19.75], [4.37, 2.69, 19.84], [-0.01, 10.6, 19.94], [1.47, 13.24, 19.92], [2.97, 10.55, 19.71], [3.41, 12.78, 21.88], [-0.92, 4.05, 21.73], [-0.78, 8.61, 21.86], [-0.72, 12.82, 21.89], [3.56, 4.15, 21.72], [3.52, 8.7, 21.86], [-3.93, 10.73, 22.68], [0.44, 1.92, 22.49], [0.45, 6.37, 22.61], [0.4, 10.7, 22.89], [4.8, 1.92, 22.72], [4.85, 6.37, 22.59], [4.26, 11.87, 1.02], [-0.12, 3.1, 0.87], [-0.15, 7.49, 0.94], [-0.18, 11.88, 1.05], [4.2, 3.12, 0.88], [4.26, 7.52, 0.93], [-3.17, 9.68, 1.76], [1.22, 0.91, 1.68], [1.22, 5.28, 1.66], [1.22, 9.66, 1.86], [5.59, 0.92, 1.77], [5.6, 5.29, 1.66], [3.42, 10.51, 3.2], [7.8, 1.74, 3.13], [-0.97, 6.1, 3.08], [-0.98, 10.5, 3.18], [3.4, 1.74, 3.1], [3.42, 6.11, 3.08], [-2.35, 12.69, 3.97], [2.04, 3.92, 3.88], [2.05, 8.3, 3.96], [2.05, 12.69, 4.0], [6.43, 3.92, 3.89], [-2.34, 8.3, 3.94], [4.24, 11.86, 5.37], [-0.15, 3.1, 5.28], [-0.15, 7.48, 5.3], [-0.13, 11.86, 5.36], [4.23, 3.1, 5.26], [4.24, 7.49, 5.3], [-3.15, 9.67, 6.18], [1.21, 0.92, 6.13], [1.21, 5.29, 6.08], [1.24, 9.69, 6.18], [5.62, 0.9, 6.14], [5.62, 5.28, 6.06], [3.45, 10.51, 7.64], [7.81, 1.71, 7.59], [-0.96, 6.11, 7.48], [-0.96, 10.48, 7.59], [3.43, 1.76, 7.48], [3.42, 6.13, 7.4], [-2.23, 12.74, 8.15], [2.03, 3.93, 8.22], [2.04, 8.28, 8.32], [2.13, 12.69, 8.44], [6.45, 3.93, 8.24], [-2.31, 8.24, 8.3], [4.1, 11.39, 10.51], [-0.2, 3.16, 9.88], [-0.08, 7.33, 9.98], [-0.12, 11.95, 9.85], [4.23, 3.12, 9.63], [4.26, 7.34, 9.74], [-3.12, 9.26, 10.54], [1.16, 1.41, 10.73], [1.26, 5.22, 10.34], [1.23, 9.55, 10.54], [5.45, 1.01, 10.49], [5.4, 5.17, 10.32], [-2.99, 10.63, 12.73], [2.88, 0.09, 12.46], [-1.52, 8.09, 12.53], [-0.05, 10.65, 12.55], [1.48, 13.17, 12.71], [-0.04, 5.43, 12.5], [1.44, 8.04, 12.64], [2.86, 10.56, 12.62], [-4.42, 13.18, 12.54], [1.45, 2.75, 12.74], [2.91, 5.34, 12.43], [4.34, 8.0, 12.48], [4.39, 2.7, 12.44], [5.9, 5.38, 12.66], [7.32, 2.65, 12.56], [-1.49, 9.76, 13.78], [-0.04, 12.37, 13.72], [-0.04, 7.13, 13.7], [1.42, 9.75, 13.81], [2.92, 12.32, 13.8], [1.44, 4.54, 13.7], [2.9, 7.1, 13.7], [4.32, 9.7, 13.78], [-2.94, 12.4, 13.75], [2.93, 1.83, 13.69], [4.38, 4.46, 13.64], [5.82, 7.16, 13.71], [5.84, 1.84, 13.71], [-1.44, 4.43, 13.68], [-0.01, 1.81, 13.77], [-2.96, 8.84, 14.96], [-1.46, 11.5, 14.96], [-1.48, 6.22, 14.9], [-0.03, 8.85, 14.96], [1.42, 11.46, 14.98], [-0.03, 3.62, 14.94], [1.45, 6.21, 14.88], [2.9, 8.83, 14.97], [4.35, 11.49, 15.01], [1.46, 0.95, 14.94], [2.95, 3.61, 14.89], [4.36, 6.21, 14.88], [4.35, 0.97, 14.93], [5.83, 3.57, 14.88], [7.31, 0.95, 14.96], [-1.49, 7.96, 16.19], [-0.02, 10.59, 16.24], [-0.01, 5.36, 16.16], [1.43, 7.97, 16.2], [2.9, 10.58, 16.23], [1.46, 2.72, 16.16], [2.91, 5.34, 16.14], [4.36, 7.96, 16.19], [-2.93, 10.59, 16.23], [-1.46, 13.22, 16.2], [4.38, 2.71, 16.15], [5.82, 5.34, 16.15], [1.44, 13.22, 16.21], [7.29, 2.71, 16.16], [-4.39, 13.22, 16.21], [5.82, 7.08, 17.43], [-1.47, 9.73, 17.49], [-1.48, 4.47, 17.4], [-0.01, 7.08, 17.42], [1.43, 9.72, 17.49], [0.01, 1.83, 17.4], [1.44, 4.45, 17.37], [2.9, 7.09, 17.42], [4.37, 9.71, 17.48], [-2.93, 12.33, 17.43], [2.92, 1.83, 17.42], [4.39, 4.44, 17.4], [0.0, 12.33, 17.51], [5.82, 1.82, 17.42], [2.9, 12.36, 17.47], [3.36, 9.65, 1.01], [7.77, 0.87, 0.94], [-1.02, 5.25, 0.84], [-1.05, 9.61, 0.97], [3.32, 0.84, 0.85], [3.34, 5.26, 0.8], [-2.3, 11.82, 1.86], [2.09, 3.04, 1.75], [2.1, 7.43, 1.8], [2.1, 11.82, 1.9], [6.49, 3.05, 1.77], [-2.29, 7.43, 1.8], [4.29, 12.75, 3.13], [-0.1, 3.97, 3.03], [-0.11, 8.34, 3.1], [-0.1, 12.75, 3.13], [4.28, 3.98, 3.02], [4.28, 8.35, 3.09], [-3.21, 10.54, 4.03], [1.18, 1.78, 3.98], [1.17, 6.16, 3.95], [1.18, 10.55, 4.05], [5.55, 1.78, 3.99], [5.55, 6.16, 3.94], [3.37, 9.63, 5.31], [7.76, 0.86, 5.29], [-1.01, 5.24, 5.22], [-1.02, 9.62, 5.3], [3.37, 0.86, 5.27], [3.36, 5.24, 5.21], [-2.27, 11.79, 6.18], [2.09, 3.04, 6.13], [2.09, 7.44, 6.16], [2.12, 11.81, 6.26], [6.49, 3.03, 6.14], [-2.29, 7.42, 6.15], [4.32, 12.73, 7.5], [-0.1, 3.96, 7.42], [-0.06, 8.33, 7.42], [-0.04, 12.74, 7.49], [4.3, 3.97, 7.36], [4.31, 8.36, 7.46], [-3.18, 10.5, 8.51], [1.17, 1.83, 8.41], [1.16, 6.18, 8.29], [1.18, 10.53, 8.44], [5.59, 1.79, 8.34], [5.56, 6.13, 8.26], [3.39, 9.43, 9.74], [10.07, -0.51, 10.08], [-1.0, 5.21, 9.62], [-0.92, 9.37, 9.62], [3.35, 0.94, 9.61], [3.35, 5.24, 9.44], [-1.86, 11.09, 10.85], [2.23, 3.24, 10.49], [2.15, 7.29, 10.52], [1.94, 11.88, 10.65], [6.34, 3.14, 10.47], [-2.3, 7.15, 10.51], [7.71, 0.93, 9.9]]}, "notes_on_the_results": {"doubts": ["For the Co interstitial, at the interface: its lowest form has an atom on another element's site, and might come apart.", "For the Co interstitial, at the interface: in r²SCAN, the cell without the defect is magnetic, which may be an artefact.", "For the Co interstitial, at the interface: the final single point at its lowest form is magnetic, which lowers it by 0.36 eV in r²SCAN, and it wasn't relaxed in that state.", "For the Co interstitial, at the interface: the final single point at its highest point along [100] is magnetic, which lowers it by 0.30 eV in r²SCAN, and it wasn't relaxed in that state.", "For the Co interstitial, at the interface: the final single point at its highest point along [010] is magnetic, which lowers it by 0.30 eV in r²SCAN, and it wasn't relaxed in that state.", "For the Co interstitial, in the perfect crystal: the final single point at its lowest form is magnetic, which lowers it by 0.38 eV in r²SCAN, 0.07 eV in PBEsol and 0.11 eV in RPBE, and it wasn't relaxed in that state.", "For the Co interstitial, in the perfect crystal: the final single point at its highest point in any direction is magnetic, which lowers it by 0.29 eV in r²SCAN and 0.08 eV in RPBE, and it wasn't relaxed in that state.", "r²SCAN gives CoSi moments here that are probably that functional's error, and which have moved its values at such interfaces by up to about 30%. So the other methods are the better guide.", "In the perfect crystal's larger cell, r²SCAN's final single point has forces of up to 0.58 eV/Å, so that form may lie somewhat lower."]}, "run_times": ["search for forms and paths on the learned potential PET-OMAT (250 atoms): 5,746 s on 16 vCPUs (AMD EPYC).", "r²SCAN relaxations of forms, paths and saddles in the DFT code, 21 runs (250 atoms): 454 to 1,709 s each on 16 vCPUs (AMD EPYC, Intel Xeon).", "search for forms and paths on the learned potential PET-OMAT, 10 runs (129 to 250 atoms): 3 to 3,587 s each on 8 vCPUs (AMD EPYC).", "r²SCAN single point, with a search for lower electronic states, in the DFT code, 19 runs (128 to 250 atoms): 32 to 790 s each on one H200.", "PBEsol stresses of the perfect crystal, for its lattice, in the DFT code (8 atoms): 11 s on 16 vCPUs (AMD EPYC).", "PBEsol single point, with a search for lower electronic states, in the DFT code, 6 runs (128 to 250 atoms): 23 to 51 s each on one H200.", "RPBE stresses of the perfect crystal, for its lattice, in the DFT code (8 atoms): 11 s on 16 vCPUs (AMD EPYC).", "RPBE single point, with a search for lower electronic states, in the DFT code, 6 runs (128 to 250 atoms): 22 to 81 s each on one H200.", "r²SCAN relaxations of forms, paths and saddles in the DFT code, 7 runs (129 atoms): 133 to 807 s each on 8 vCPUs (AMD EPYC, Intel Xeon).", "r²SCAN single point, with a search for lower electronic states, in the DFT code, 6 runs (129 to 433 atoms): 50 to 262 s each on one H100.", "r²SCAN relaxation (129 atoms): 165 s on 8 vCPUs (AMD EPYC).", "r²SCAN relaxation (433 atoms): 21 s on one H100."]}